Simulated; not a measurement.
{"formula": "URh6Pb", "space_group": "P4/mmm", "property": "plasma frequency and Fermi velocity", "method": {"name": "r²SCAN", "program": "The DFT code and BoltzTraP2 26.3.1", "known_error": "In our tests on 28 metals, its plasma frequencies missed the measured ones by 13% in the median and were mostly too high, most of all in the magnets Fe and FeSn, at 1.7 and 2.6 times the measured."}, "notes": ["BoltzTraP2 interpolated the bands from 2465 irreducible k-points. The sums over the Fermi surface are at 300 K, without spin–orbit coupling. The plasma frequency is Drude's, unscreened. All electrons are taken to have one mean free path λ, which isn't calculated. Correlations that make electrons heavier are left out.", "In reality an actinide's 5f bands are much changed by spin–orbit coupling and by correlation, which are left out, so these figures are only a rough guide wherever those bands reach the Fermi level.", "The remaining notes are on the crystal's structure and ground state.", "DFT can miss strong correlation in the 5f bands of uranium, so the real states at the Fermi level may be quite different."], "structure": {"cell": {"a": 3.999, "c": 7.953}, "sites": [["U", "1a", 0, 0, 0], ["Rh", "1c", 0.5, 0.5, 0], ["Rh", "1d", 0.5, 0.5, 0.5], ["Rh", "4i", 0, 0.5, 0.2397], ["Pb", "1b", 0, 0, 0.5]], "relaxed_in": "r²SCAN", "starting_structure": "a guess, made by putting other elements into another crystal's structure, and relaxing or resizing it with learned potentials"}, "values": {"plasma_frequency_eV": 4.15, "rms_fermi_velocity_1e5_m_per_s": 3.71, "resistivity_times_mean_free_path_1e-16_ohm_m2": 11.0, "lowest_plasma_frequency_eV": 4.14, "highest_plasma_frequency_eV": 4.15, "resistivity_times_mean_free_path_along_best_axis_1e-16_ohm_m2": 11.0, "resistivity_times_mean_free_path_along_worst_axis_1e-16_ohm_m2": 11.0}, "ground_state": {"method": "r²SCAN", "program": "dft", "energy_above_hull_meV_per_atom": 0, "magnetic_order": "none"}, "notes_on_the_results": {"notes": ["The plasma frequency is 4.15 eV in the ab plane and 4.14 along c, with a root mean square of 4.15. On their own k-mesh, these sums have 0.76 states per eV and atom at the Fermi level."]}, "run_times": {"this_property": ["r²SCAN single point with band energies, 2 runs (8 atoms, 384 k-points): 9 s (bands at 65 k-points) and 10 s (bands at 165 k-points) on 4 vCPUs (AMD EPYC).", "r²SCAN single point with band energies, 9 runs (8 atoms, 384 k-points): from 6 s (bands at 369 k-points) to 17 s (bands at 320 k-points) on 16 vCPUs, summing to 1.9 min.", "BoltzTraP2, band interpolation and Boltzmann transport, 5 runs (8 atoms, 8 bands): from 4 s (65 irreducible k-points) to 55 s (2,465 irreducible k-points) on 4 vCPUs (AMD EPYC), summing to 80 s.", "Together these used 36 vCPU-minutes."]}}